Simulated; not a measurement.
{"formula": "RaMg2Se3", "space_group": "Immm", "property": "effective masses", "method": {"name": "r²SCAN+rVV10 without spin–orbit coupling or phonons, as the bare bands' conductivity masses, averaged over each edge's carriers at 300 K", "program": "The DFT code and BoltzTraP2 26.3.1", "known_error": "In our tests against HSE06 with spin–orbit coupling, r²SCAN's mean masses were 8% off for the electrons of 12 semiconductors and 13% off for the holes of nine, which were mostly too light."}, "notes": ["A carrier's mass is the harmonic mean over directions.", "The distance to the next band is the least at one k-point, among the states within 0.1 eV of the edge.", "Spin–orbit coupling on its heavy atoms can change the masses markedly.", "Coordinates of k are in the reciprocal axes of the conventional cell.", "The remaining notes are on the crystal's structure and ground state.", "Nearly all the compounds of Ra from which the hull is built are copies of like elements' compounds, so a missing competing phase is likelier than usual.", "The gap in r²SCAN+rVV10 is typically 20 to 30% too narrow, by our tests."], "values": {"electron_mass_mₑ": 0.42, "electron_masses_by_direction_mₑ": {"along a": 0.35, "along c": 0.41, "along b": 0.55}, "electron_density_of_states_mass_mₑ": 0.42, "effective_density_of_conduction_states_at_300_K_per_cm3": 6.8e+18, "conduction_bottom_at": "zone-boundary point k = (0, 0, 1)", "distance_to_the_next_conduction_band_eV": 0.58, "hole_mass_mₑ": 0.48, "hole_masses_by_direction_mₑ": {"along b": 0.25, "along c": 0.72, "along a": 1.1}, "hole_density_of_states_mass_mₑ": 0.55, "effective_density_of_valence_states_at_300_K_per_cm3": 1e+19, "valence_top_at": "Γ", "distance_to_the_next_valence_band_eV": 0.41}, "structure": {"cell": {"a": 4.321, "b": 5.497, "c": 13.601}, "sites": [["Ra", "2a", 0, 0, 0], ["Mg", "4i", 0, 0, 0.31], ["Se", "2c", 0.5, 0.5, 0], ["Se", "4j", 0.5, 0, 0.2012]], "relaxed_in": "r²SCAN+rVV10", "starting_structure": "a guess, made by putting other elements into another crystal's structure, with its cell estimated from like compounds, by learned potentials and a fit to DFT's volumes"}, "ground_state": {"method": "r²SCAN+rVV10", "program": "dft", "energy_above_hull_meV_per_atom": 18, "magnetic_order": "none"}, "run_times": {"this_property": ["r²SCAN+rVV10 single point with band energies (6 atoms, 72 k-points, bands at 65 k-points): 18 s on 4 vCPUs (Intel Xeon).", "r²SCAN+rVV10 single point with band energies, 5 runs (6 atoms, 72 k-points): from 8 s to 25 s (both of those: bands at 320 k-points) on 16 vCPUs, summing to 80 s.", "BoltzTraP2, band interpolation and Boltzmann transport (6 atoms, 3 bands, 665 irreducible k-points): 20 s on 4 vCPUs (Intel Xeon).", "Together these used 24 vCPU-minutes."]}}